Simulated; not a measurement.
{"series": "Ordered monolayers: R–PO(OH)₂ → RPO₃H* + H*; bare α-Al₂O₃(1-102); 2.74 molecules per nm²", "what_changes": "the tail", "about": "These values are gathered from the members' own records, and the series may have further members that aren't given here. A pair of members is compared in the methods that have both. The methods disagree on it if two put it in opposite orders, each by more than any stated margin, and it's otherwise too close to tell if one is within that margin. Signs are counted likewise. A percentage is null where the mean size is within the margin. Agreement between methods doesn't show that they're right.", "quantities": [{"quantity": "the energy of the equation, per molecule, in eV", "methods_and_checks": ["Plane-wave PAW DFT in VASP 6.6.1, at 0 K with no vibrations. rev-vdW-DF2 relaxed the structures, and r²SCAN+rVV10, optB88-vdW and BEEF-vdW are single points on those. These calculations missed our marks against measured monolayers, as their changes of work function are off by 69 to 87%, mostly too negative, and their energies are unchecked. A second, harder search of 55 random layers found a packing over 0.1 eV lower for 3 of them, by up to 0.3 eV (16%). It moved their changes of work function, which depend strongly on the packing, by about 0.14 eV (12%) on average, and by up to 1.6 eV."], "members": [{"member": "R = butyl", "note": "Protons moved as it relaxed. In each cell the molecules have given 3 to the face, where by the equation they give 2. The values are of the relaxed structure.", "rev-vdW-DF2": -4.29, "r²SCAN+rVV10": -4.63, "optB88-vdW": -4.56, "BEEF-vdW": -3.72}, {"member": "R = phenyl", "note": "Protons moved as it relaxed. In each cell the molecules have given 3 to the face, where by the equation they give 2. The values are of the relaxed structure.", "rev-vdW-DF2": -4.32, "r²SCAN+rVV10": -4.64, "optB88-vdW": -4.6, "BEEF-vdW": -3.78}, {"member": "R = octyl", "note": "Protons moved as it relaxed. In each cell the molecules have given 3 to the face, where by the equation they give 2. The values are of the relaxed structure.", "rev-vdW-DF2": -4.52, "r²SCAN+rVV10": -4.84, "optB88-vdW": -4.92, "BEEF-vdW": -4.01}, {"member": "R = 1H,1H,2H,2H-perfluorodecyl", "note": "Protons moved as it relaxed. In each cell the molecules have given 3 to the face, where by the equation they give 2. The values are of the relaxed structure.", "rev-vdW-DF2": -4.63, "r²SCAN+rVV10": -5.09, "optB88-vdW": -5.22, "BEEF-vdW": -4.35}, {"member": "R = dodecyl", "note": "Protons moved as it relaxed. In each cell the molecules have given 3 to the face, where by the equation they give 2. The values are of the relaxed structure.", "rev-vdW-DF2": -4.86, "r²SCAN+rVV10": -5.18, "optB88-vdW": -5.39, "BEEF-vdW": -4.25}, {"member": "R = octadecyl", "note": "Protons moved as it relaxed. In each cell the molecules have given 3 to the face, where by the equation they give 2. The values are of the relaxed structure.", "rev-vdW-DF2": -5.33, "r²SCAN+rVV10": -5.64, "optB88-vdW": -6.05, "BEEF-vdW": -4.68}], "agreement": {"margin": 0.1, "all methods": {"on_each_member's_sign": {"agree": 6, "disagree": 0}, "on_each_pair's_order": {"agree": 13, "disagree": 0, "too_close_to_tell": 2}}, "r²SCAN+rVV10 against rev-vdW-DF2": {"on_each_member's_sign": {"agree": 6, "disagree": 0}, "on_each_pair's_order": {"agree": 13, "disagree": 0, "too_close_to_tell": 2}, "mean_difference": -0.345, "mean_absolute_difference_as_percent_of_the_mean_size": 7.4, "mean_absolute_difference_in_changes_between_members_as_percent_of_their_mean_size": 11.7}, "optB88-vdW against rev-vdW-DF2": {"on_each_member's_sign": {"agree": 6, "disagree": 0}, "on_each_pair's_order": {"agree": 14, "disagree": 0, "too_close_to_tell": 1}, "mean_difference": -0.465, "mean_absolute_difference_as_percent_of_the_mean_size": 10.0, "mean_absolute_difference_in_changes_between_members_as_percent_of_their_mean_size": 47.8}, "BEEF-vdW against rev-vdW-DF2": {"on_each_member's_sign": {"agree": 6, "disagree": 0}, "on_each_pair's_order": {"agree": 13, "disagree": 0, "too_close_to_tell": 2}, "mean_difference": 0.527, "mean_absolute_difference_as_percent_of_the_mean_size": 11.3, "mean_absolute_difference_in_changes_between_members_as_percent_of_their_mean_size": 31.5}}}, {"quantity": "the change of work function, in eV", "methods_and_checks": ["Plane-wave PAW DFT in VASP 6.6.1, at 0 K with no vibrations. rev-vdW-DF2 relaxed the structures, and r²SCAN+rVV10, optB88-vdW and BEEF-vdW are single points on those. These calculations missed our marks against measured monolayers, as their changes of work function are off by 69 to 87%, mostly too negative, and their energies are unchecked. A second, harder search of 55 random layers found a packing over 0.1 eV lower for 3 of them, by up to 0.3 eV (16%). It moved their changes of work function, which depend strongly on the packing, by about 0.14 eV (12%) on average, and by up to 1.6 eV."], "members": [{"member": "R = butyl", "note": "Protons moved as it relaxed. In each cell the molecules have given 3 to the face, where by the equation they give 2. The values are of the relaxed structure.", "rev-vdW-DF2": -0.51, "r²SCAN+rVV10": -0.45, "optB88-vdW": -0.51, "BEEF-vdW": -0.4}, {"member": "R = phenyl", "note": "Protons moved as it relaxed. In each cell the molecules have given 3 to the face, where by the equation they give 2. The values are of the relaxed structure.", "rev-vdW-DF2": -0.17, "r²SCAN+rVV10": -0.09, "optB88-vdW": -0.16, "BEEF-vdW": -0.07}, {"member": "R = octyl", "note": "Protons moved as it relaxed. In each cell the molecules have given 3 to the face, where by the equation they give 2. The values are of the relaxed structure.", "rev-vdW-DF2": -0.27, "r²SCAN+rVV10": -0.2, "optB88-vdW": -0.26, "BEEF-vdW": -0.17}, {"member": "R = 1H,1H,2H,2H-perfluorodecyl", "note": "Protons moved as it relaxed. In each cell the molecules have given 3 to the face, where by the equation they give 2. The values are of the relaxed structure.", "rev-vdW-DF2": 0.78, "r²SCAN+rVV10": 0.86, "optB88-vdW": 0.79, "BEEF-vdW": 0.89}, {"member": "R = dodecyl", "note": "Protons moved as it relaxed. In each cell the molecules have given 3 to the face, where by the equation they give 2. The values are of the relaxed structure.", "rev-vdW-DF2": -0.23, "r²SCAN+rVV10": -0.16, "optB88-vdW": -0.22, "BEEF-vdW": -0.13}, {"member": "R = octadecyl", "note": "Protons moved as it relaxed. In each cell the molecules have given 3 to the face, where by the equation they give 2. The values are of the relaxed structure.", "rev-vdW-DF2": -0.32, "r²SCAN+rVV10": -0.25, "optB88-vdW": -0.31, "BEEF-vdW": -0.22}], "agreement": {"margin": 0.3, "all methods": {"on_each_member's_sign": {"agree": 2, "disagree": 0, "too_close_to_tell": 4}, "on_each_pair's_order": {"agree": 6, "disagree": 0, "too_close_to_tell": 9}}, "r²SCAN+rVV10 against rev-vdW-DF2": {"on_each_member's_sign": {"agree": 2, "disagree": 0, "too_close_to_tell": 4}, "on_each_pair's_order": {"agree": 6, "disagree": 0, "too_close_to_tell": 9}, "mean_difference": 0.0717, "mean_absolute_difference_as_percent_of_the_mean_size": 18.9, "mean_absolute_difference_in_changes_between_members_as_percent_of_their_mean_size": 1.9}, "optB88-vdW against rev-vdW-DF2": {"on_each_member's_sign": {"agree": 3, "disagree": 0, "too_close_to_tell": 3}, "on_each_pair's_order": {"agree": 6, "disagree": 0, "too_close_to_tell": 9}, "mean_difference": 0.00833, "mean_absolute_difference_as_percent_of_the_mean_size": 2.2, "mean_absolute_difference_in_changes_between_members_as_percent_of_their_mean_size": 0.7}, "BEEF-vdW against rev-vdW-DF2": {"on_each_member's_sign": {"agree": 2, "disagree": 0, "too_close_to_tell": 4}, "on_each_pair's_order": {"agree": 6, "disagree": 0, "too_close_to_tell": 9}, "mean_difference": 0.103, "mean_absolute_difference_as_percent_of_the_mean_size": 27.2, "mean_absolute_difference_in_changes_between_members_as_percent_of_their_mean_size": 1.2}}}]}